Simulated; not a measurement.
{"material": "amorphous Al₅₂Si₂₄Ta₂₄ oxide", "family": "silicate, aluminate and oxynitride glasses", "design": {"Al": 52, "Mg": 0, "Sr": 0, "La": 0, "Y": 0, "Sc": 0, "Ta": 24, "Ti": 0, "nitrogen": 0}, "nominal_atomic_percent": {"Al": 18.18, "Si": 8.39, "Ta": 8.39, "O": 65.03}, "method": "One small cell of this glass, which a learned potential quenched from the melt. r²SCAN in the DFT code relaxed the atoms without spin, in a cell whose volume the potential had set, and HSE06 was run on the result. A gap lies between a cell's highest filled and lowest empty levels at Γ, so tail and defect states count. The formation energy is from the elements' crystals and O₂ and N₂ molecules, with no correction. The quench is many orders of magnitude faster than any real melt's, and the glass has no hydrogen or pores, so a deposited film may be denser or lighter. This composition may crystallise or unmix when it is really melted.", "check_against_measurements": "None of these values has been checked against measurements.", "atoms_in_the_cell": {"Al": 15, "O": 54, "Si": 7, "Ta": 7}, "shows_crystalline_order": false, "formation_energy_ev_per_atom": -3.011, "r2scan_gap_ev": 3.504, "hse06_gap_ev": 4.671, "relaxation": {"converged": true, "steps": 8, "energy_change_ev": -0.203, "largest_force_left_ev_per_angstrom": 0.039}, "structure_from_the_learned_potential": {"cubic_cell_side_angstrom": 10.451, "positions_angstrom": {"Al": [[0.467, 9.233, 4.107], [0.587, 3.886, 2.969], [1.12, 0.37, 6.31], [6.068, 3.774, 0.152], [9.599, 2.244, 0.745], [3.454, 4.79, 9.273], [7.964, 7.675, 8.662], [2.192, 2.835, 0.546], [7.823, 8.95, 6.256], [9.667, 1.091, 3.558], [3.757, 9.62, 9.92], [3.416, 5.279, 1.562], [8.967, 6.198, 3.869], [6.389, 6.255, 2.417], [1.026, 2.686, 8.511]], "O": [[6.161, 4.061, 6.175], [9.77, 5.094, 2.732], [7.21, 9.708, 2.255], [6.026, 2.216, 1.046], [0.164, 5.802, 0.304], [3.011, 6.865, 2.231], [8.32, 6.215, 9.512], [3.198, 1.769, 1.525], [0.802, 7.39, 8.372], [3.876, 5.41, 7.766], [9.805, 9.904, 2.82], [10.36, 8.38, 0.669], [6.263, 3.596, 8.877], [6.965, 8.738, 4.768], [7.118, 5.495, 3.963], [6.742, 5.216, 0.991], [8.947, 0.67, 0.552], [0.631, 1.234, 7.702], [0.897, 9.005, 6.007], [4.048, 5.239, 5.152], [2.521, 8.713, 0.421], [7.051, 1.821, 6.967], [0.612, 2.394, 10.289], [8.134, 1.469, 4.325], [4.323, 7.585, 6.387], [4.374, 4.353, 0.289], [4.945, 10.173, 3.464], [8.65, 3.661, 0.454], [5.458, 7.828, 2.743], [0.638, 4.039, 7.435], [10.222, 2.35, 2.431], [9.713, 5.531, 5.672], [0.834, 3.71, 4.675], [2.021, 4.104, 1.862], [1.951, 6.398, 6.115], [2.817, 0.65, 6.245], [2.693, 6.033, 10.3], [7.909, 8.797, 9.983], [4.888, 5.196, 2.711], [4.566, 2.289, 7.317], [5.114, 2.611, 3.663], [2.101, 9.138, 3.351], [6.673, 8.215, 7.506], [2.54, 3.309, 9.291], [4.475, 8.371, 8.957], [9.207, 2.865, 6.145], [5.049, 10.098, 7.016], [8.666, 10.45, 6.393], [8.957, 7.821, 7.134], [4.508, 9.98, 1.046], [0.437, 0.564, 4.691], [9.993, 7.645, 4.447], [3.432, 0.519, 8.911], [8.161, 6.948, 2.157]], "Si": [[3.923, 0.803, 7.375], [3.536, 6.146, 6.4], [8.278, 1.529, 5.96], [10.367, 3.994, 5.984], [6.252, 9.147, 3.406], [5.054, 8.544, 7.477], [6.03, 2.99, 7.417]], "Ta": [[4.86, 1.326, 2.169], [8.751, 9.398, 1.111], [5.507, 4.339, 4.397], [3.465, 8.628, 2.254], [1.196, 7.283, 10.184], [8.772, 5.511, 0.75], [0.283, 7.255, 6.411]]}}, "structure_relaxed_by_dft": {"cubic_cell_side_angstrom": 10.451, "positions_angstrom": {"Al": [[0.455, 9.257, 4.089], [0.592, 3.877, 2.992], [1.122, 0.381, 6.311], [6.036, 3.77, 0.157], [9.642, 2.259, 0.755], [3.437, 4.827, 9.286], [7.983, 7.678, 8.675], [2.22, 2.882, 0.535], [7.824, 8.962, 6.265], [9.644, 1.078, 3.558], [3.795, 9.615, 9.943], [3.408, 5.306, 1.576], [8.976, 6.178, 3.851], [6.39, 6.22, 2.414], [1.03, 2.703, 8.497]], "O": [[6.109, 3.996, 6.163], [9.761, 5.066, 2.715], [7.192, 9.731, 2.22], [6.012, 2.212, 1.074], [0.18, 5.848, 0.31], [3.004, 6.88, 2.306], [8.325, 6.22, 9.525], [3.226, 1.825, 1.543], [0.841, 7.39, 8.366], [3.867, 5.41, 7.765], [9.779, 9.891, 2.804], [10.351, 8.461, 0.566], [6.229, 3.573, 8.885], [7.024, 8.726, 4.735], [7.091, 5.47, 3.971], [6.764, 5.186, 0.989], [8.898, 0.729, 0.518], [0.642, 1.258, 7.687], [0.89, 8.983, 5.977], [4.027, 5.267, 5.135], [2.568, 8.687, 0.458], [7.062, 1.811, 6.988], [0.649, 2.378, 10.295], [8.113, 1.455, 4.325], [4.32, 7.589, 6.417], [4.341, 4.334, 0.303], [4.943, 10.131, 3.471], [8.695, 3.669, 0.431], [5.486, 7.808, 2.717], [0.611, 4.068, 7.439], [10.231, 2.342, 2.442], [9.698, 5.535, 5.639], [0.84, 3.716, 4.694], [2.006, 4.126, 1.861], [1.951, 6.412, 6.13], [2.827, 0.577, 6.221], [2.702, 6.069, 10.335], [7.873, 8.808, 9.987], [4.883, 5.188, 2.692], [4.551, 2.235, 7.331], [5.097, 2.619, 3.683], [2.091, 9.196, 3.31], [6.688, 8.179, 7.497], [2.536, 3.343, 9.277], [4.531, 8.351, 9.003], [9.218, 2.85, 6.114], [5.079, 10.069, 7.036], [8.664, 0.004, 6.391], [8.999, 7.857, 7.167], [4.504, 10.035, 1.067], [0.418, 0.569, 4.698], [10.004, 7.631, 4.436], [3.4, 0.446, 8.883], [8.158, 6.91, 2.178]], "Si": [[3.916, 0.743, 7.359], [3.539, 6.157, 6.406], [8.272, 1.529, 5.955], [10.357, 3.993, 5.989], [6.262, 9.128, 3.389], [5.074, 8.528, 7.51], [6.004, 2.941, 7.426]], "Ta": [[4.859, 1.333, 2.189], [8.736, 9.453, 1.071], [5.492, 4.346, 4.409], [3.475, 8.643, 2.274], [1.181, 7.312, 10.177], [8.778, 5.509, 0.756], [0.273, 7.243, 6.38]]}}, "run_times": ["a learned potential's quench at 7 K/ps in LAMMPS, 4 melts to a run, 4 runs (398 to 400 atoms): 2,539 to 4,233 s each on 4 vCPUs (AMD EPYC, Intel Xeon).", "a learned potential's quench of 6 small cells in LAMMPS (83 atoms): 200 s on 4 vCPUs (AMD EPYC).", "r²SCAN relaxation, 6 runs (80 to 83 atoms): 29 to 64 s each on 16 vCPUs (AMD EPYC).", "r²SCAN single point, 6 runs (80 to 83 atoms): 6 to 12 s each on 16 vCPUs (AMD EPYC).", "HSE06 single point, 6 runs (80 to 83 atoms): 14 to 22 s each on 16 vCPUs (AMD EPYC)."]}